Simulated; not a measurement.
{"reaction": "PtF6 + HBr → PtBrF5 + HF", "what": "Protolysis in the gas: the Br of HBr takes the place of F on Pt, and that leaves with its H.", "about": "One reaction of two uncharged molecules in the gas. The first is a precursor for atomic layer or chemical vapour deposition, a fragment of one or the product of its earlier exchanges, and the other a co-reactant, etchant, by-product or radical that it may meet. Such reactions run where doses overlap, and are only analogues of those on a surface. The reaction was listed by rule, so the same pair may react faster in another way, and its molecules may never have been made. Each is taken as a monomer, though some, such as BH3 and many of Al's, dimerise. Formulas show which atoms are joined, and no multiple bonds.", "method": {"program": "PySCF 2.15.1, in Gaussian basis sets with density fitting. Elements beyond Kr have scalar-relativistic core potentials, and lighter ones no relativity.", "search": "The learned potential OrbMol-v2 searched each molecule's shapes, conformers and spins. It sought the path from random guesses with the bonds half made, and by drawing the free molecules together, and followed each saddle down on both sides. Isomers of one complex are taken to interconvert freely.", "structures": "The lowest few forms of each molecule and the lowest path's saddles were relaxed in ωB97X-D3(BJ), in def2-TZVP with def2-SVP on C and H. So were that path's intermediates, and the reactants' complex and the deepest one where the potential binds them by over 34 kJ/mol, in one whole spin. That functional also gave the harmonic vibrations (by finite differences), the dipoles, the Mayer bond orders and the Hirshfeld charges, whose free atoms are spherical, spin-restricted Hartree–Fock ones.", "energies": "Single points on those structures in def2-TZVPD, with no counterpoise correction. ωB97M-V is the main method, and each molecule has the spin that is lowest in it. Open shells are unrestricted, and so is a singlet saddle, pair's complex or molecule with a partly filled d shell, where ωB97X-D3(BJ) finds that lower. Those states were tested for stability only in that functional, from which the others start. The d⁰ molecules of Cr, Ru and Os were tested too, unless a doubt says otherwise, but are taken as open shells only where all four functionals prefer that by 8 kJ/mol or more, since exact exchange favours it. Other singlet molecules are restricted and untested. r²SCAN has no exact exchange, and usually puts barriers too low. Spin–orbit coupling is left out, but for the levels of free O, OH and halogen atoms, which are from separate first-order PBE0 runs in our DFT code.", "CCSD(T)": "On restricted Hartree–Fock orbitals with a frozen core, in def2-TZVPP, plus MP2's change on going to def2-QZVPP. It isn't extrapolated to a complete basis. Transition metals' outer s and p shells, and the d shells of Ga to Br and In to I, are correlated in these valence bases with no counterpoise correction, which overbinds their saddles and complexes (by up to 26 kJ/mol, or 39%, in a few tests in MP2).", "thermal_terms": "Ideal gases at 1 bar, of rigid rotors with unscaled harmonic vibrations, each in one conformer. The entropy of modes under about 100 cm⁻¹ is damped by Grimme's formula. All the methods share these terms.", "rates": "Transition-state theory from the free reactants over each saddle, with Eckart's tunnelling. That is in series with their meeting, as hard spheres 5 Å across, and with the products' parting, by detailed balance with such a meeting (or for a single product, with its falling apart at kT/h). They're forward rates, in the limit of high pressure, with any complex in a steady state. An error of 10 kJ/mol changes one eightfold at 300 °C. The shared entropies' error can be tenfold too, and isn't in the spread."}, "known_errors": ["Against measurements on small molecules, ωB97M-V missed three of our five marks. Its reaction enthalpies are off by 7 kJ/mol on average (8%) in 27 cases with no transition metal, which passed, and by 20 (24%) in 14 with one, which missed. Its 16 rates of abstraction are off threefold on average, which passed. Its 12 other rates are off twentyfold, and their changes between like cases by 106%, which missed. The worst are its only two of transition metals: Ti(NMe2)4 with NH3 is ten million times too slow, for no known reason, and Fe(CO)4 with H2, which changes spin, 20,000 times too fast. Its 20 activation energies are off by 7 kJ/mol (42%), which missed. In that order CCSD(T), which lacks that Ti case, is off by 6%, 16%, elevenfold, eightfold and 21%. Four more cases have no calculated rate. Nearly all the rates are of silanes and germanes, and none is of Mo, W, Ru, Rh or Ir, nor of an exchange between centres, a silylation, an addition to an oxo or a transfer of O.", "In 47 random cases with a rate, most of them small, a separate search from other random starts gave one over ten times higher in 1 (2%), by 300,000 times, and over ten times lower in 2.", "DFT refines only the potential's lowest saddle for a stage, unless that fails. "], "molecules": {"PtF6": {"spin": "triplet", "other_spins_over_it_kJ_mol": {"singlet, as one determinant that mixes spins (⟨S²⟩ is 1.00 in ωB97M-V), so the pure spin's gap can be twice this": {"ωB97M-V": 18.5, "PW6B95-D3(BJ)": 15.6, "PBE0-D3(BJ)": 16.4, "r²SCAN-D4": 15.9}}, "reacting_bonds": ["Pt–F 1.82 Å, order 0.93"], "charges_e": ["Pt +1.05"], "dipole_D": 0.0, "symmetry_number": 24}, "HBr": {"spin": "singlet", "reacting_bonds": ["H–Br 1.42 Å, order 0.99"], "dipole_D": 0.95, "symmetry_number": 1}, "PtBrF5": {"spin": "triplet", "other_spins_over_it_kJ_mol": {"singlet, as one determinant that mixes spins (⟨S²⟩ is 1.00 in ωB97M-V), so the pure spin's gap can be twice this": {"ωB97M-V": 1.6, "PW6B95-D3(BJ)": 5.2, "PBE0-D3(BJ)": 6.2, "r²SCAN-D4": 11.6}}, "reacting_bonds": ["Pt–Br 2.44 Å, order 0.63"], "charges_e": ["Pt +0.84"], "dipole_D": 6.27, "symmetry_number": 4}, "HF": {"spin": "singlet", "reacting_bonds": ["H–F 0.93 Å, order 0.97"], "dipole_D": 1.9, "symmetry_number": 1}}, "reaction_enthalpy_at_298_K_kJ_mol": {"ωB97M-V": -141.7, "PW6B95-D3(BJ)": -129.0, "PBE0-D3(BJ)": -121.9, "r²SCAN-D4": -99.7, "CCSD(T)": -139.4, "range": "42.0 kJ/mol, 33% of their mean size", "signs": "agree"}, "of_which_zero_point_kJ_mol": 2.5, "reaction_entropy_at_298_K_J_mol_K": 19.4, "ωB97M-V_reaction_free_energy_at_1_bar_kJ_mol": {"100 °C": -148.7, "200 °C": -150.4, "300 °C": -152.1, "400 °C": -153.8}, "paths": [{"whole_spin": "triplet", "tries": 192, "path": "The lowest found. A lower one may exist.", "stages": [{"no_barrier": "On the potential the free reactants can fall together into an intermediate with no barrier. ωB97X-D3(BJ) single points at 19 places on that approach, from +4 to -143 kJ/mol over those molecules in their lowest spins, show none over 4 kJ/mol, though one between two of them wouldn't show, and that functional and basis tend to bind more than ωB97M-V does."}, {"saddle_between": "an intermediate that of the reacting bonds has only the old Pt–F and the new H–F and the products' complex, by descents in DFT", "imaginary_mode_cm-1": "124i", "enthalpy_over_the_free_reactants_at_298_K_kJ_mol": {"ωB97M-V": -93.6, "PW6B95-D3(BJ)": -67.9, "PBE0-D3(BJ)": -51.1, "r²SCAN-D4": -8.4, "CCSD(T)": -73.7, "range": "85.2 kJ/mol, 145% of their mean size", "signs": "agree"}, "of_which_zero_point_kJ_mol": 8.1, "entropy_at_298_K_J_mol_K": -94.3, "parting": ["Pt–F 2.50 Å, order 0.17", "H–Br 3.83 Å, order 0.00"], "forming": ["Pt–Br 3.15 Å, order 0.20", "H–F 0.95 Å, order 0.89"], "charge_on_the_first_reactants_atoms_e": -0.27, "spin_on_them": 1.05, "structure_Å": "Pt 0.00 0.00 0.00; F 1.83 0.18 0.26; F -0.14 1.80 -0.41; F -0.33 0.47 1.78; F -1.82 -0.25 -0.28; F 0.32 -0.37 -1.82; F 0.23 -2.43 -0.56; Br 0.11 -2.07 2.37; H 0.35 -2.16 -1.46"}], "lowest_complexes_found": [{"what": "the products' complex", "enthalpy_over_the_free_reactants_at_298_K_kJ_mol": {"ωB97M-V": -192.2, "PW6B95-D3(BJ)": -171.7, "PBE0-D3(BJ)": -165.9, "r²SCAN-D4": -126.4, "range": "65.8 kJ/mol, 40% of their mean size", "signs": "agree"}, "entropy_at_298_K_J_mol_K": -106.1, "parting": ["Pt–F 3.40 Å, order 0.03", "H–Br 2.71 Å, order 0.00"], "forming": ["Pt–Br 2.46 Å, order 0.61", "H–F 0.97 Å, order 0.83"], "other_bonds_between_the_two": ["F–Br 2.46 Å, order 0.22", "F–H 1.52 Å, order 0.13", "F–Br 4.35 Å, order 0.13"], "charge_on_the_first_reactants_atoms_e": -0.41, "spin_on_them": 1.17}, {"what": "an intermediate that of the reacting bonds has only the old Pt–F and the new H–F", "enthalpy_over_the_free_reactants_at_298_K_kJ_mol": {"ωB97M-V": -170.7, "PW6B95-D3(BJ)": -133.7, "PBE0-D3(BJ)": -108.6, "r²SCAN-D4": -44.0, "range": "126.7 kJ/mol, 111% of their mean size", "signs": "agree"}, "entropy_at_298_K_J_mol_K": -99.9, "parting": ["Pt–F 2.13 Å, order 0.32", "H–Br 4.98 Å, order 0.00"], "forming": ["Pt–Br 3.26 Å, order 0.02", "H–F 0.97 Å, order 0.83"], "other_bonds_between_the_two": ["F–Br 2.31 Å, order 0.34", "F–Br 2.29 Å, order 0.36"], "charge_on_the_first_reactants_atoms_e": -0.56, "spin_on_them": 0.52}, {"what": "the reactants' complex", "enthalpy_over_the_free_reactants_at_298_K_kJ_mol": {"ωB97M-V": -60.8, "PW6B95-D3(BJ)": -45.5, "PBE0-D3(BJ)": -34.2, "r²SCAN-D4": -12.4, "range": "48.4 kJ/mol, 127% of their mean size", "signs": "agree"}, "entropy_at_298_K_J_mol_K": -96.5, "parting": ["Pt–F 2.01 Å, order 0.43", "H–Br 1.43 Å, order 0.95"], "forming": ["Pt–Br 3.45 Å, order 0.02", "H–F 2.46 Å, order 0.00"], "other_bonds_between_the_two": ["F–Br 2.25 Å, order 0.42"], "charge_on_the_first_reactants_atoms_e": -0.5, "spin_on_them": 1.36}]}], "rates": {"°C": [100, 200, 300, 400], "log10_rate_constant_cm3_per_molecule_and_s": {"ωB97M-V": [-9.6, -9.5, -9.5, -9.4], "PW6B95-D3(BJ)": [-9.6, -9.5, -9.5, -9.4], "PBE0-D3(BJ)": [-9.6, -9.5, -9.5, -9.4], "r²SCAN-D4": [-10.3, -10.5, -10.5, -10.5], "CCSD(T)": [-9.6, -9.5, -9.5, -9.4], "range": [0.7, 1.0, 1.0, 1.1]}, "ωB97M-V_log10_chance_per_collision": [0.0, 0.0, 0.0, 0.0], "ωB97M-V_limited_at_300_°C_by": "the reactants' meeting, so this is only a ceiling, and the need to line up can make the real rate far lower", "ωB97M-V_tunnelling_factor_at_the_highest_saddle": [1.0, 1.0, 1.0, 1.0]}, "doubts": ["An open 5d shell has strong spin–orbit coupling, which is left out, and can move these energies by tens of kJ/mol.", "Some of these results are doubtful; see the notes after them."], "notes_on_the_results": {"doubts": ["Its highest saddle lies below the free reactants in electronic energy, where transition-state theory overstates the rate."]}, "run_times": ["search over shapes, conformers and spins, with the learned potential OrbMol-v2, 4 runs (2 to 7 atoms): 12 to 34 s each on 4 vCPUs (AMD EPYC, Intel Xeon).", "ωB97X-D3(BJ) relaxations and vibrations, and single points in four functionals, in PySCF, 2 runs (7 atoms): 4,288 to 6,006 s each on 16 vCPUs (AMD EPYC, Intel Xeon).", "ωB97X-D3(BJ) relaxations and vibrations, and single points in four functionals, in PySCF, 2 runs (2 atoms): 10 s each on 4 vCPUs (AMD EPYC).", "search for a reaction's path, with the learned potential OrbMol-v2, 2 runs (9 atoms): 184 to 203 s each on 16 vCPUs (AMD EPYC, Intel Xeon).", "ωB97X-D3(BJ) single points along a path, in PySCF (9 atoms): 2,523 s on 8 vCPUs (AMD EPYC).", "ωB97X-D3(BJ) saddle search and vibrations, and single points in four functionals, in PySCF (9 atoms): 3,456 s on 8 vCPUs (AMD EPYC).", "ωB97X-D3(BJ) relaxation of a complex, its vibrations, and single points in four functionals, in PySCF, 3 runs (9 atoms): 2,468 to 2,813 s each on 8 vCPUs (AMD EPYC).", "CCSD(T) in a triple-zeta basis, and MP2 in that and a quadruple-zeta one, in PySCF, 2 runs (7 to 9 atoms): 7,078 to 12,403 s each on 32 vCPUs (AMD EPYC).", "CCSD(T) in a triple-zeta basis, and MP2 in that and a quadruple-zeta one, in PySCF (7 atoms): 3,444 s on 16 vCPUs (AMD EPYC).", "CCSD(T) in a triple-zeta basis, and MP2 in that and a quadruple-zeta one, in PySCF, 2 runs (2 atoms): 4 to 6 s each on 4 vCPUs (AMD EPYC)."]}